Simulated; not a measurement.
{"material": "Pm-3m HoHg(111) on R-3 NiTiO₃(0001)", "family": "metals on semiconductors and insulators", "design": {"substrate": "NiTiO3", "film": "HoHg", "fit": 1}, "method": "One abrupt interface between two stoichiometric slabs in vacuum, at 0 K, with the film strained to the substrate. Indices are on the axes of each space group's standard setting. Each crystal was relaxed beforehand in r²SCAN+rVV10 in VASP. The learned potential PET-MAD ranked its faces and endings, and with D3 chose the arrangement, and but for magnetic metals and some other magnets set the film's thinning and inner displacements and each slab's far face, which DFT holds as they are. r²SCAN+rVV10 in our DFT code (PAW, 480 eV, dipole correction) relaxed up to 6 Å on each side of the interface, and the same atoms of each slab alone, for up to three pairs of endings. The values are those of the pair with the highest work of separation less the cost of its two cuts, which is the potential's less what the bare slabs gain in DFT. Band edges are those of the unstrained bulk crystals in HSE06, plus any spin–orbit shift from r²SCAN in VASP, lined up by the atoms' potentials in each slab's middle, and followed to the interface along any field there.", "check_against_measurements": {"summary": "The barriers were compared with published measurements on 249 pairs, whatever face was measured and with a pair's two barriers related by its measured gap, and were 0.45 eV off for electrons and 0.53 for holes (root mean square), with the largest misses on wide gaps. Their differences between two substrates under one metal beat predicting none, though for electrons only narrowly without the gaps of over 5 eV, but those between two metals on one substrate didn't: they were 0.44 eV off against 0.38, though 70% of those measured at 0.2 eV or more had the right sign. The works were compared with those of 62 pairs, mostly from liquid drops on ceramics or glass and then raised by 28% (the median by which the solid metals' calculated surface energies exceed their liquids' measured surface tensions), and were 0.76 J/m² too high on average, most of all on nitrides, SiC and diamond, and their differences were worse than predicting none (1.04 against 0.54 J/m²). The dipole is unchecked. Where two metals' barriers were calculated to differ by 0.65 eV or more, the measured difference was typically a third of that, so a ranking of metals is the calculation's, and may not hold in real contacts. The 25 electron barriers that were calculated at 0.6 eV or less, with 1.5 eV or more for holes, were 0.5 eV too low on average. About a fifth of the library was added after this comparison: most of its magnets, ordered alloys and semimetals, every crystal of over 24 atoms, and those with Pr, Nd or a noble gas. Eleven electron barriers with those metals, seven of them Cr's, were then 0.77 eV off, or 0.43 without Cr on BN, which was 2.2 eV too low. Three more were stopped unfinished.", "properties": {"electron barrier": {"bar": "missed, with an error in a change of substrate of 0.63 eV, against a bar of 0.40 and 1.31 for predicting no change", "least_change_taken_as_resolved": "0.65 eV"}, "hole barrier": {"bar": "missed, with an error in a change of substrate of 0.80 eV, against a bar of 0.40 and 1.71 for predicting no change", "least_change_taken_as_resolved": "0.8 eV"}}, "failed": {"a barrier's change between two metals on one substrate": "an error of 0.44 eV, against a bar of 0.40 and 0.38 for predicting no change", "work of separation": "an error in a change of 1.04 J/m², against a bar of 0.45 and 0.54 for predicting no change"}}, "known_limit": "Against measurements of liquid metals on crystals with a gap, this method's works of separation did worse than predicting no change. They are those of ideal, clean faces, and can be many times the measured ones, above all on diamond, SiC and nitrides. Where our DFT code holds a lanthanide's 4f shell in the core, it uses pslibrary's PAW files with an added f projector. That projector was set by agreement with VASP, so a repeat in VASP isn't wholly independent. Our DFT code often warns that a k-mesh, which is shifted off Γ, lacks the crystal's symmetry. For 107 bulk crystals with that warning, the HSE06 gaps were within 0.1 eV of VASP's. Its effect on the slabs is untested.", "warnings": ["HSE06 can miss a magnet's gap by over 1 eV. It makes those of iron(III)'s and chromium(III)'s oxides too wide, and those of manganese(II)'s compounds too narrow.", "The 4f electrons of Ho are held in the core, as for a trivalent atom, by pslibrary's PAW files with an added f projector that was set by agreement with VASP.", "Nothing tests how far the two crystals would react in time, or whether this interface could be grown. Other faces, endings or oxygen contents can give very different values."], "caution": "Some of these results are doubtful; see the notes after them.", "substrate": {"formula": "NiTiO3", "space_group": "R-3", "lattice_lengths_A": [5.018, 5.018, 13.658], "face": "(0001)", "cells_in_the_ending": 1, "outer_planes_before_relaxing": "Ni, O₃ at 0.9 Å, Ti at 1.7 Å, Ti at 2.4 Å", "on_the_relaxed_bare_face": "each element's outermost atom lies at a depth of 0.0 Å for Ni, 0.5 Å for O and 1.3 Å for Ti", "hse06_gap_eV": 4.17, "r2scan_rvv10_gap_without_spin_orbit_coupling_eV": 2.34, "spin_orbit_coupling_included": false, "bare_ionisation_energy_eV": 6.54, "bare_electron_affinity_eV": 2.37}, "film": {"formula": "HoHg", "space_group": "Pm-3m", "lattice_lengths_A": [3.66, 3.66, 3.66], "face": "(111)", "cells_in_the_ending": 1, "outer_planes_before_relaxing": "Ho, Hg at 1.1 Å, Ho at 2.1 Å", "on_the_relaxed_bare_face": "each element's outermost atom lies at a depth of 0.0 Å for Ho and 0.8 Å for Hg", "note": "The lattice lengths are the unstrained crystal's, and the bare levels the strained film's.", "bare_work_function_eV": 2.68}, "fit": "1 cell of HoHg(111) on 1 of NiTiO₃(0001), with [1-10] along [2-1-10], in 21.8 Å² and 52 atoms; the film is strained by −3.0% and −3.0% in the plane and +2.7% along its normal", "values": {"electron_barrier_eV": 0.88, "hole_barrier_eV": 3.29, "work_of_separation_J_per_m2": 3.79, "shortest_distance_across_A": 2.22, "interface_dipole_eV": -0.57}, "standard_errors": {"electron_barrier_eV": 0.06, "hole_barrier_eV": 0.06, "interface_dipole_eV": 0.06}, "definitions": {"electron_barrier_eV": "The substrate's conduction edge less the Fermi level.", "hole_barrier_eV": "The Fermi level less the substrate's valence edge.", "work_of_separation_J_per_m2": "The energy to part the interface into two relaxed slabs, with the film still strained.", "shortest_distance_across_A": "The shortest distance between an atom of the substrate and one of the film.", "interface_dipole_eV": "How far joining raises the film's levels against the substrate's, from where a common vacuum level puts them.", "standard_errors": "Rough allowances for tied endings, a field in a slab, charge in r²SCAN's bands or a semimetal's gap on the k-mesh. They aren't statistical, and leave out the method's own error."}, "search": ["the learned potential PET-MAD, with D3's dispersion, relaxed 32 placings of 2 pairs of endings, and has a work of separation of 2.57 J/m² for this one", "NiTiO₃ ends, before relaxing and in one cell of its face, in Ni, O₃ at 0.9 Å, Ti at 1.7 Å, Ti at 2.4 Å", "HoHg ends, before relaxing and in one cell of its face, in Ho, Hg at 1.1 Å, Ho at 2.1 Å", "the potential has no spin, and was given Mg in place of Ni and Y in place of Ho"], "other_endings": ["in the same DFT with HoHg ending in Hg, Ho at 1.1 Å, Hg at 2.1 Å, which ranks 0.86 J/m² behind: electron barrier 0.86 eV, hole barrier 3.31 eV, dipole +0.93 eV and work of separation 2.95 J/m², with a bare work function of 4.15 eV for HoHg and Ho–O nearest across (its joined cell's furthest atom, of Ho, moved 1.35 Å; less sure, for a field in a slab, a rearranged joined cell and moments that reversed or collapsed)"], "bonding": "shortest distance across 2.22 Å (Ho–O, the film's atom first); contacts within 1.17 times their covalent radii and 0.7 Å of both atoms' shortest: Ho–O 13.8 per nm² at 2.22–2.23 Å, Hg–Ni 4.6 per nm² at 2.49 Å", "magnetism": ["bulk NiTiO₃ is antiferromagnetic, with 1.6 µB on Ni, which came lowest from 8 collinear starts in VASP's r²SCAN before it was relaxed, by 3 meV for each magnetic atom; longer and non-collinear orders weren't tried, and the real crystal's may differ", "in our DFT code's spheres, which differ from VASP's, its magnetic atoms nearest the interface have 0.8 µB on Ni, against 1.5 µB on Ni at the bare face; inside the slab they have 1.6 µB on Ni", "NiTiO₃'s cells are counted as magnetic ones, and its slab's moments needn't cancel", "with spins started as in the bulk, the joined cell has −1.4 µB, and its parts 0.0"], "moments_of_the_structures_atoms_bohr_magnetons": [1.53, 0.07, 0.07, 0.07, 0.01, -0.04, -0.07, -0.07, -0.07, -1.62, -1.62, -0.07, -0.07, -0.07, -0.04, 0.04, 0.07, 0.07, 0.07, 1.62, 1.61, 0.07, 0.07, 0.07, 0.05, -0.04, -0.07, -0.07, -0.07, -1.62, -1.62, -0.07, -0.07, -0.07, -0.06, -0.02, 0.01, 0.01, 0.01, 0.77, 0.0, 0.0, -0.0, 0.01, 0.0, 0.01, -0.01, 0.01, 0.01, 0.01, -0.01, -0.03], "structure": {"cell_A": [[5.018, 0.0, 0.0], [2.509, 4.346, 0.0], [0.0, 0.0, 44.8]], "symbols": "Ni O O O Ti Ti O O O Ni Ni O O O Ti Ti O O O Ni Ni O O O Ti Ti O O O Ni Ni O O O Ti Ti O O O Ni Hg Ho Hg Ho Hg Ho Hg Ho Hg Ho Hg Ho", "substrate_atoms": 40, "positions_from_the_learned_potential_A": [[2.51, 1.45, 7.15], [6.64, 3.08, 7.5], [4.36, 1.4, 7.5], [4.05, 4.21, 7.5], [5.02, 2.9, 8.33], [7.53, 4.35, 8.84], [5.86, 4.21, 9.71], [5.74, 1.51, 9.71], [3.46, 2.97, 9.71], [2.51, 1.45, 10.67], [5.02, 2.9, 11.19], [1.69, 0.14, 12.14], [1.79, 2.81, 12.14], [4.05, 1.39, 12.14], [2.51, 4.35, 12.93], [2.51, 1.45, 13.55], [0.82, 1.31, 14.34], [3.23, 2.98, 14.34], [3.48, 0.06, 14.34], [5.02, 2.9, 15.29], [5.02, 0.0, 15.74], [4.2, 1.59, 16.69], [4.3, 4.26, 16.69], [6.56, 2.84, 16.69], [2.51, 1.45, 17.48], [5.02, 2.9, 18.1], [3.33, 2.76, 18.89], [3.23, 0.09, 18.89], [0.97, 1.51, 18.89], [5.02, 0.0, 19.76], [2.51, 1.45, 20.32], [6.72, 3.03, 21.33], [4.28, 1.36, 21.33], [4.06, 4.3, 21.33], [5.02, 2.89, 22.13], [2.51, 4.34, 22.62], [5.89, 4.13, 23.57], [5.66, 1.53, 23.56], [3.52, 3.02, 23.56], [2.51, 1.44, 24.07], [2.51, 4.34, 37.65], [2.51, 1.44, 36.72], [5.01, 2.89, 35.65], [2.51, 4.34, 34.49], [2.51, 1.44, 33.39], [5.02, 2.89, 32.26], [2.51, 4.34, 31.18], [2.51, 1.44, 30.07], [5.02, 2.89, 28.66], [2.51, 4.33, 27.91], [2.51, 1.44, 26.82], [5.02, 2.89, 25.37]], "relaxed_positions_A": [[2.51, 1.45, 7.15], [6.64, 3.08, 7.5], [4.36, 1.4, 7.5], [4.05, 4.21, 7.5], [5.02, 2.9, 8.33], [7.53, 4.35, 8.84], [5.86, 4.21, 9.71], [5.74, 1.51, 9.71], [3.46, 2.97, 9.71], [2.51, 1.45, 10.67], [5.02, 2.9, 11.19], [1.69, 0.14, 12.14], [1.79, 2.81, 12.14], [4.05, 1.39, 12.14], [2.51, 4.35, 12.93], [2.51, 1.45, 13.55], [0.82, 1.31, 14.34], [3.23, 2.98, 14.34], [3.48, 0.06, 14.34], [5.02, 2.9, 15.29], [5.02, 0.0, 15.74], [4.2, 1.59, 16.69], [4.3, 4.26, 16.69], [6.56, 2.84, 16.69], [2.51, 1.45, 17.48], [5.02, 2.9, 18.1], [3.33, 2.76, 18.89], [3.23, 0.09, 18.89], [0.97, 1.51, 18.89], [5.02, 0.0, 19.84], [2.51, 1.45, 20.29], [6.71, 3.04, 21.26], [4.3, 1.36, 21.26], [4.05, 4.29, 21.26], [5.02, 2.9, 22.02], [2.51, 4.35, 22.66], [5.85, 4.18, 23.48], [5.72, 1.54, 23.48], [3.49, 2.97, 23.48], [2.51, 1.48, 24.45], [2.49, 4.32, 37.45], [2.49, 1.43, 36.52], [5.0, 2.88, 35.44], [2.49, 4.33, 34.28], [2.49, 1.42, 33.18], [5.0, 2.88, 32.06], [2.49, 4.32, 30.97], [2.5, 1.43, 30.01], [5.02, 2.88, 28.68], [2.51, 4.33, 27.74], [2.5, 1.42, 26.94], [5.03, 2.89, 25.09]], "largest_force_eV_per_A": 0.079}, "notes_on_the_results": {"warnings": ["The slab of NiTiO₃ carries a field, by which its levels are put 0.41 eV lower at the interface than in its middle. The values are less sure for that."]}, "run_times": ["structure search with the learned potential PET-MAD and D3 (52 atoms): 159 s on 16 vCPUs (AMD EPYC).", "r²SCAN+rVV10 potentials and edges of a bulk crystal in our DFT code (20 atoms): 50 s on 16 vCPUs (Intel Xeon).", "HSE06 band edges of a bulk crystal in our DFT code (20 atoms): 26 s on 60 vCPUs (Intel Xeon).", "r²SCAN+rVV10 relaxation of a slab in our DFT code, 4 runs (12 to 52 atoms): 37 to 436 s each on 16 vCPUs (AMD EPYC).", "r²SCAN+rVV10 single point of a slab in our DFT code, 5 runs (12 to 52 atoms): 22 to 730 s each on 16 vCPUs (AMD EPYC).", "r²SCAN+rVV10 relaxation of a slab in our DFT code (52 atoms): 3,175 s on 16 vCPUs (Intel Xeon)."]}